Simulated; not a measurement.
{"material": "P3₂21 SiO₂(01-11) on Fm-3m SrTe(100)", "family": "junctions of semiconductors and insulators", "design": {"substrate": "SrTe", "film": "SiO2", "fit": 1}, "method": "One abrupt interface between two stoichiometric slabs in vacuum, at 0 K, with the film strained to the substrate. Indices are on the axes of each space group's standard setting. Each crystal was relaxed beforehand in r²SCAN+rVV10 in VASP. The learned potential PET-MAD ranked its faces and endings, and with D3 chose the arrangement, and but for magnetic metals and some other magnets set the film's thinning and inner displacements and each slab's far face, which DFT holds as they are. r²SCAN+rVV10 in our DFT code (PAW, 480 eV, dipole correction) relaxed up to 6 Å on each side of the interface, and the same atoms of each slab alone, for up to three pairs of endings. The values are those of the pair with the highest work of separation less the cost of its two cuts, which is the potential's less what the bare slabs gain in DFT. That pair's bare film is then compared, by its shape, with a table, made once beforehand, of the substrates that this library's calculations relaxed for the same cut of its face. Here the most like of them lies clearly above the lowest in a cell that tiles this one, of those with no more paired anions. So the film is also started from that lowest slab, strained to fit, and relaxed and run in the same way as the search's. It ends 1.10 J/m² lower, so the work of separation, the film's bare levels and the dipole are that film's. The field that carries the film's band edges to the interface in the joined cell is still fitted with the search's own film. Band edges are those of the unstrained bulk crystals in HSE06, plus any spin–orbit shift, lined up by the atoms' potentials in each slab's middle, and followed to the interface along any field there. The spin–orbit shifts of SrTe are from r²SCAN in VASP.", "check_against_measurements": {"summary": "The valence offsets were compared with published measurements on 103 pairs, whatever face was measured, and the conduction offsets on 40, many of them derived from measured gaps. They were 0.91 and 0.93 eV off (root mean square). Half of the valence offsets were within 0.38 eV, but 19 missed by over 1 eV, and the worst by 3.9 eV. Sorted afterwards, those with a face that is said to be made neutral by a partly filled plane, or with a warning of a field, did no better than predicting no change, and those with a gap of over 6 eV were about 1.2 eV off. The work and the dipole are unchecked. About a fifth of the library was added after this comparison: most of its magnets, ordered alloys and semimetals, every crystal of over 24 atoms, and those with Pr, Nd or a noble gas.", "properties": {"valence offset": {"bar": "missed, with a mean error in a change of 0.92 eV, against a bar of 0.35 and 1.76 for predicting no change", "least_change_taken_as_resolved": "0.95 eV"}, "conduction offset": {"bar": "missed, with a mean error in a change of 0.70 eV, against a bar of 0.35 and 1.42 for predicting no change", "least_change_taken_as_resolved": "0.95 eV"}}}, "known_limit": "Our DFT code often warns that a k-mesh, which is shifted off Γ, lacks the crystal's symmetry. For 107 bulk crystals with that warning, the HSE06 gaps were within 0.1 eV of VASP's. Its effect on the slabs is untested.", "warnings": ["Nothing tests how far the two crystals would react in time, or whether this interface could be grown. Other faces, endings or oxygen contents can give very different values."], "caution": "Some of these results are doubtful; see the notes after them.", "substrate": {"formula": "SrTe", "space_group": "Fm-3m", "lattice_lengths_A": [6.679, 6.679, 6.679], "face": "(100)", "cells_in_the_ending": 1, "outer_planes_before_relaxing": "SrTe, SrTe at 3.3 Å", "on_the_relaxed_bare_face": "each element's outermost atom lies at a depth of 0.0 Å for Te and 0.1 Å for Sr", "hse06_gap_eV": 2.2, "r2scan_rvv10_gap_without_spin_orbit_coupling_eV": 2.1, "spin_orbit_coupling_included": true, "bare_ionisation_energy_eV": 4.61, "bare_electron_affinity_eV": 2.42}, "film": {"formula": "SiO2", "space_group": "P3_221", "lattice_lengths_A": [4.874, 4.874, 5.383], "face": "(01-11)", "cells_in_the_ending": 1, "outer_planes_before_relaxing": "O, SiO at 0.9 Å, SiO₂ at 1.3 Å, SiO at 1.7 Å", "on_the_relaxed_bare_face": "each element's outermost atom lies at a depth of 0.0 Å for O and 0.9 Å for Si", "note": "The lattice lengths are the unstrained crystal's, and the bare levels the strained film's.", "hse06_gap_eV": 7.86, "r2scan_rvv10_gap_without_spin_orbit_coupling_eV": 6.59, "spin_orbit_coupling_included": false, "bare_ionisation_energy_eV": 9.2, "bare_electron_affinity_eV": 1.34}, "fit": "2 cells of SiO₂(01-11) on 3 of SrTe(100), with [2-1-10] along [011], in 66.9 Å² and 144 atoms; the film is strained by +3.6% and −3.1% in the plane and +0.4% along its normal", "values": {"valence_offset_eV": -3.97, "conduction_offset_eV": 1.7, "work_of_separation_J_per_m2": 0.52, "shortest_distance_across_A": 2.37, "interface_dipole_eV": 0.62, "alignment": "straddling (type I), with the lower conduction edge in SrTe and the higher valence edge in SrTe"}, "standard_errors": {}, "definitions": {"valence_offset_eV": "The film's valence edge less the substrate's.", "conduction_offset_eV": "The film's conduction edge less the substrate's.", "work_of_separation_J_per_m2": "The energy to part the interface into two relaxed slabs, with the film still strained.", "shortest_distance_across_A": "The shortest distance between an atom of the substrate and one of the film.", "interface_dipole_eV": "How far joining raises the film's levels against the substrate's, from where a common vacuum level puts them."}, "search": ["the learned potential PET-MAD, with D3's dispersion, relaxed 32 placings, and has a work of separation of 1.65 J/m² for this one, against its own bare slabs", "SrTe ends, before relaxing and in one cell of its face, in SrTe, SrTe at 3.3 Å", "SiO₂ ends, before relaxing and in one cell of its face, in O, SiO at 0.9 Å, SiO₂ at 1.3 Å, SiO at 1.7 Å", "SiO₂ is chiral, and the search may have laid it in either hand"], "other_endings": [], "bonding": "shortest distance across 2.37 Å (O–Sr, the film's atom first); contacts within 1.17 times their covalent radii and 0.7 Å of both atoms' shortest: O–Sr 9.0 per nm² at 2.37–2.78 Å, Si–Te 3.0 per nm² at 2.47–2.53 Å", "structure": {"cell_A": [[4.723, 0.0, 0.0], [0.0, 14.169, 0.0], [0.0, 0.0, 51.2]], "symbols": "Sr Te Sr Te Sr Te Sr Te Sr Te Sr Te Sr Te Sr Te Sr Te Sr Te Sr Te Sr Te Sr Te Sr Te Sr Te Sr Te Sr Te Sr Te O Si O O Si O O Si O O Si O O Si O O Si O O Si O O Si O O Si O O Si O O Si O O Si O O Si O O Si O O Si O O Si O O Si O O Si O O Si O O Si O O Si O O Si O O Si O O Si O O Si O O Si O O Si O O Si O O Si O O Si O O Si O O Si O O Si O O Si O O Si O O Si O", "substrate_atoms": 36, "positions_from_the_learned_potential_A": [[2.37, 2.36, 6.65], [0.0, 0.0, 6.52], [0.01, 0.0, 9.86], [2.36, 2.37, 9.91], [2.36, 2.36, 13.21], [0.0, 0.0, 13.21], [0.0, 0.0, 16.55], [2.36, 2.36, 16.55], [2.36, 2.38, 19.88], [0.0, 0.08, 19.83], [0.11, 13.95, 23.17], [2.4, 1.96, 23.83], [2.37, 7.09, 6.65], [0.0, 4.73, 6.52], [0.01, 4.73, 9.86], [2.36, 7.09, 9.91], [2.36, 7.08, 13.21], [0.0, 4.72, 13.21], [0.0, 4.72, 16.55], [2.36, 7.08, 16.55], [2.34, 7.14, 20.03], [4.7, 4.7, 20.23], [4.48, 4.56, 24.19], [0.12, 7.65, 23.71], [2.37, 11.81, 6.65], [0.0, 9.45, 6.52], [0.01, 9.45, 9.86], [2.36, 11.81, 9.91], [2.36, 11.81, 13.21], [0.0, 9.45, 13.21], [4.72, 9.45, 16.55], [2.36, 11.81, 16.55], [2.34, 11.72, 19.73], [4.71, 9.38, 19.78], [0.25, 10.68, 24.43], [2.54, 11.84, 22.77], [0.26, 5.67, 44.68], [0.28, 10.62, 43.14], [3.17, 7.56, 43.74], [1.2, 9.4, 43.53], [4.13, 6.21, 43.53], [3.51, 10.18, 43.03], [3.02, 5.02, 42.94], [2.61, 8.8, 42.95], [0.17, 6.58, 42.1], [2.43, 8.52, 41.37], [0.16, 6.22, 40.55], [0.66, 10.23, 40.45], [1.07, 4.91, 40.24], [1.52, 8.86, 40.09], [3.43, 5.8, 39.98], [0.6, 7.58, 39.76], [2.52, 4.52, 39.67], [2.49, 9.1, 38.83], [2.49, 4.26, 38.08], [2.51, 8.87, 37.23], [0.66, 5.82, 37.04], [3.41, 7.57, 36.89], [1.56, 4.49, 36.79], [1.05, 8.49, 36.68], [3.01, 10.24, 36.54], [0.15, 7.19, 36.34], [2.49, 4.71, 35.5], [0.13, 6.96, 34.74], [2.51, 4.48, 33.9], [3.02, 8.51, 33.7], [1.05, 10.27, 33.56], [3.92, 7.18, 33.45], [1.05, 4.11, 33.35], [3.01, 5.86, 33.21], [2.51, 9.89, 33.01], [0.13, 7.41, 32.16], [2.49, 9.65, 31.41], [0.16, 7.16, 30.57], [3.0, 4.1, 30.39], [1.06, 5.87, 30.18], [1.59, 9.85, 30.08], [3.43, 6.77, 29.99], [0.67, 8.53, 29.87], [2.53, 5.46, 29.66], [2.52, 9.99, 28.75], [2.57, 5.13, 28.07], [2.71, 9.78, 27.17], [0.9, 6.71, 26.93], [3.72, 8.56, 26.86], [1.75, 5.32, 26.69], [1.34, 9.35, 26.38], [0.57, 4.12, 26.58], [0.36, 8.01, 26.16], [2.51, 5.24, 25.33], [2.62, 12.75, 44.68], [2.64, 3.54, 43.14], [0.81, 0.48, 43.74], [3.56, 2.32, 43.53], [1.77, 13.3, 43.53], [1.15, 3.09, 43.03], [0.65, 12.11, 42.94], [0.25, 1.72, 42.95], [2.53, 13.66, 42.1], [0.07, 1.44, 41.37], [2.52, 13.31, 40.55], [3.03, 3.15, 40.45], [3.43, 11.99, 40.24], [3.89, 1.77, 40.09], [1.07, 12.89, 39.98], [2.96, 0.49, 39.76], [0.16, 11.61, 39.67], [0.13, 2.02, 38.83], [0.13, 11.34, 38.08], [0.15, 1.78, 37.23], [3.02, 12.9, 37.04], [1.05, 0.48, 36.89], [3.92, 11.57, 36.79], [3.41, 1.41, 36.68], [0.65, 3.16, 36.54], [2.51, 0.11, 36.34], [0.13, 11.8, 35.5], [2.49, 14.04, 34.74], [0.15, 11.57, 33.9], [0.66, 1.43, 33.7], [3.41, 3.18, 33.56], [1.56, 0.1, 33.45], [3.41, 11.19, 33.35], [0.65, 12.94, 33.21], [0.15, 2.8, 33.01], [2.49, 0.33, 32.16], [0.13, 2.57, 31.41], [2.53, 0.07, 30.58], [0.7, 11.2, 30.18], [3.43, 12.94, 30.25], [3.9, 2.78, 30.15], [1.07, 13.88, 29.99], [3.03, 1.44, 29.86], [0.15, 12.61, 29.62], [0.18, 3.01, 28.9], [0.02, 12.56, 28.01], [0.07, 2.77, 27.33], [2.84, 13.92, 26.69], [0.9, 1.47, 26.82], [3.93, 12.69, 26.62], [3.28, 2.43, 26.91], [3.19, 11.18, 26.47], [2.39, 1.24, 26.26], [0.13, 12.88, 25.35]], "relaxed_positions_A": [[2.37, 2.36, 6.65], [0.0, 0.0, 6.52], [0.01, 0.0, 9.86], [2.36, 2.37, 9.91], [2.36, 2.36, 13.21], [0.0, 0.0, 13.21], [0.0, 0.0, 16.55], [2.36, 2.36, 16.55], [2.36, 2.39, 19.85], [0.01, 0.08, 19.85], [0.13, 13.95, 23.16], [2.42, 1.93, 23.87], [2.37, 7.09, 6.65], [0.0, 4.73, 6.52], [0.01, 4.73, 9.86], [2.36, 7.09, 9.91], [2.36, 7.08, 13.21], [0.0, 4.72, 13.21], [0.0, 4.72, 16.55], [2.36, 7.08, 16.55], [2.35, 7.16, 19.99], [4.71, 4.7, 20.35], [4.47, 4.56, 24.18], [0.13, 7.67, 23.73], [2.37, 11.81, 6.65], [0.0, 9.45, 6.52], [0.01, 9.45, 9.86], [2.36, 11.81, 9.91], [2.36, 11.81, 13.21], [0.0, 9.45, 13.21], [4.72, 9.45, 16.55], [2.36, 11.81, 16.55], [2.35, 11.72, 19.73], [4.72, 9.39, 19.8], [0.28, 10.68, 24.44], [2.56, 11.82, 22.78], [0.25, 5.67, 44.69], [0.27, 10.62, 43.16], [3.17, 7.56, 43.76], [1.2, 9.4, 43.55], [4.13, 6.21, 43.54], [3.51, 10.18, 43.04], [3.01, 5.02, 42.96], [2.61, 8.8, 42.96], [0.16, 6.58, 42.12], [2.43, 8.52, 41.39], [0.15, 6.23, 40.56], [0.66, 10.23, 40.46], [1.06, 4.91, 40.25], [1.52, 8.86, 40.1], [3.43, 5.8, 40.0], [0.59, 7.58, 39.77], [2.52, 4.52, 39.69], [2.49, 9.1, 38.85], [2.49, 4.26, 38.1], [2.51, 8.87, 37.25], [0.65, 5.82, 37.05], [3.41, 7.57, 36.91], [1.55, 4.49, 36.8], [1.05, 8.49, 36.7], [3.01, 10.24, 36.56], [0.15, 7.19, 36.36], [2.49, 4.71, 35.51], [0.13, 6.96, 34.76], [2.51, 4.48, 33.91], [3.01, 8.51, 33.71], [1.05, 10.27, 33.57], [3.91, 7.19, 33.47], [1.05, 4.11, 33.36], [3.01, 5.86, 33.22], [2.51, 9.89, 33.02], [0.13, 7.41, 32.17], [2.49, 9.66, 31.42], [0.15, 7.16, 30.57], [2.99, 4.1, 30.42], [1.06, 5.87, 30.21], [1.59, 9.85, 30.09], [3.42, 6.77, 30.01], [0.66, 8.54, 29.89], [2.52, 5.46, 29.67], [2.52, 9.99, 28.77], [2.56, 5.12, 28.09], [2.72, 9.77, 27.18], [0.89, 6.7, 26.96], [3.73, 8.55, 26.91], [1.74, 5.31, 26.7], [1.33, 9.34, 26.43], [0.56, 4.12, 26.59], [0.36, 8.0, 26.17], [2.52, 5.23, 25.35], [2.61, 12.75, 44.69], [2.63, 3.54, 43.16], [0.8, 0.48, 43.76], [3.56, 2.32, 43.55], [1.77, 13.3, 43.54], [1.14, 3.09, 43.04], [0.65, 12.11, 42.96], [0.24, 1.72, 42.96], [2.53, 13.66, 42.12], [0.07, 1.44, 41.39], [2.52, 13.31, 40.56], [3.02, 3.15, 40.46], [3.42, 11.99, 40.25], [3.88, 1.77, 40.1], [1.07, 12.89, 40.0], [2.96, 0.49, 39.77], [0.15, 11.61, 39.69], [0.13, 2.02, 38.85], [0.13, 11.34, 38.1], [0.15, 1.79, 37.25], [3.01, 12.9, 37.05], [1.05, 0.48, 36.91], [3.91, 11.57, 36.8], [3.41, 1.41, 36.7], [0.65, 3.16, 36.56], [2.51, 0.11, 36.36], [0.13, 11.8, 35.51], [2.49, 14.04, 34.76], [0.15, 11.57, 33.91], [0.65, 1.43, 33.71], [3.41, 3.18, 33.57], [1.55, 0.1, 33.47], [3.41, 11.19, 33.36], [0.65, 12.94, 33.22], [0.15, 2.8, 33.02], [2.49, 0.33, 32.17], [0.13, 2.57, 31.42], [2.52, 0.07, 30.58], [0.69, 11.2, 30.22], [3.43, 12.94, 30.27], [3.9, 2.79, 30.16], [1.06, 13.88, 30.02], [3.03, 1.44, 29.88], [0.14, 12.61, 29.62], [0.19, 3.02, 28.92], [0.03, 12.54, 28.02], [0.07, 2.77, 27.35], [2.84, 13.91, 26.76], [0.9, 1.46, 26.87], [3.93, 12.69, 26.63], [3.27, 2.42, 26.97], [3.19, 11.18, 26.49], [2.39, 1.22, 26.3], [0.12, 12.89, 25.37]], "largest_force_eV_per_A": 0.078}, "notes_on_the_results": {"warnings": ["Alone, the slab of SiO₂ has states deep in its gap, as a face that isn't fully reconstructed does. Its bare levels, the dipole and the work may therefore be far from a real surface's, and so may the line-up where the crystals hardly bond.", "The joined cell has rearranged, moving an atom of Te in SrTe by 2.4 Å, and another search could end elsewhere.", "The crystals have begun to react or mix, and the values include that. These atoms have lost at least half of their shortest bonds to their own crystal, and are bonded to the other: 1 Te of SrTe (from Sr to Si).", "Alone, the slab of SiO₂ has rearranged, moving an atom of O by 1.9 Å. Its bare levels are that slab's, and the work is measured against it.", "The joined cell is the search's own, and wasn't started again from the lower bare film, so it may not be the lowest. A lower one would have a higher work, and could have another line-up and dipole.", "The comparison with measurements had each search's own bare slabs and joined cell, so it doesn't test a work that is found this way."]}, "run_times": ["structure search with the learned potential PET-MAD and D3 (144 atoms): 614 s on 16 vCPUs (AMD EPYC).", "r²SCAN+rVV10 potentials and edges of a bulk crystal in our DFT code, 2 runs (2 to 9 atoms): 7 to 8 s each on 16 vCPUs (AMD EPYC).", "HSE06 band edges of a bulk crystal in our DFT code, 2 runs (2 to 9 atoms): 7 to 16 s each on 16 vCPUs (AMD EPYC).", "r²SCAN+rVV10 relaxation of a slab in our DFT code, 3 runs (36 to 144 atoms): 31 to 531 s each on 16 vCPUs (AMD EPYC, Intel Xeon).", "r²SCAN+rVV10 single point of a slab in our DFT code, 3 runs (36 to 144 atoms): 45 to 346 s each on 16 vCPUs (AMD EPYC, Intel Xeon).", "r²SCAN+rVV10 relaxation of the film that starts from the table's slab in our DFT code (108 atoms): 159 s on 16 vCPUs (Intel Xeon).", "r²SCAN+rVV10 single point of the film that starts from the table's slab in our DFT code (108 atoms): 179 s on 16 vCPUs (Intel Xeon).", "HSE06 band edges of SrTe, at listed points and over the zone, in our DFT code (2 atoms): 11 s on 16 vCPUs (Intel Xeon).", "HSE06 band edges of SiO₂, at listed points and over the zone, in our DFT code (9 atoms): 8 s on 16 vCPUs (AMD EPYC)."]}